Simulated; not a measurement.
{"material": "P6₃/mmc La(0001) on P4₂/mnm MnF₂(100)", "family": "metals on semiconductors and insulators", "design": {"substrate": "MnF2", "film": "La", "fit": 1}, "method": "One abrupt interface between two stoichiometric slabs in vacuum, at 0 K, with the film strained to the substrate. Indices are on the axes of each space group's standard setting. Each crystal was relaxed beforehand in r²SCAN+rVV10 in VASP. The learned potential PET-MAD ranked its faces and endings, and with D3 chose the arrangement, and but for magnetic metals and some other magnets set the film's thinning and inner displacements and each slab's far face, which DFT holds as they are. r²SCAN+rVV10 in our DFT code (PAW, 480 eV, dipole correction) relaxed up to 6 Å on each side of the interface, and the same atoms of each slab alone, for up to three pairs of endings. The values are those of the pair with the highest work of separation less the cost of its two cuts, which is the potential's less what the bare slabs gain in DFT. Band edges are those of the unstrained bulk crystals in HSE06, plus any spin–orbit shift from r²SCAN in VASP, lined up by the atoms' potentials in each slab's middle, and followed to the interface along any field there.", "check_against_measurements": {"summary": "The barriers were compared with published measurements on 249 pairs, whatever face was measured and with a pair's two barriers related by its measured gap, and were 0.45 eV off for electrons and 0.53 for holes (root mean square), with the largest misses on wide gaps. Their differences between two substrates under one metal beat predicting none, though for electrons only narrowly without the gaps of over 5 eV, but those between two metals on one substrate didn't: they were 0.44 eV off against 0.38, though 70% of those measured at 0.2 eV or more had the right sign. The works were compared with those of 62 pairs, mostly from liquid drops on ceramics or glass and then raised by 28% (the median by which the solid metals' calculated surface energies exceed their liquids' measured surface tensions), and were 0.76 J/m² too high on average, most of all on nitrides, SiC and diamond, and their differences were worse than predicting none (1.04 against 0.54 J/m²). The dipole is unchecked. Where two metals' barriers were calculated to differ by 0.65 eV or more, the measured difference was typically a third of that, so a ranking of metals is the calculation's, and may not hold in real contacts. The 25 electron barriers that were calculated at 0.6 eV or less, with 1.5 eV or more for holes, were 0.5 eV too low on average. About a fifth of the library was added after this comparison: most of its magnets, ordered alloys and semimetals, every crystal of over 24 atoms, and those with Pr, Nd or a noble gas. Eleven electron barriers with those metals, seven of them Cr's, were then 0.77 eV off, or 0.43 without Cr on BN, which was 2.2 eV too low. Three more were stopped unfinished.", "properties": {"electron barrier": {"bar": "missed, with an error in a change of substrate of 0.63 eV, against a bar of 0.40 and 1.31 for predicting no change", "least_change_taken_as_resolved": "0.65 eV"}, "hole barrier": {"bar": "missed, with an error in a change of substrate of 0.80 eV, against a bar of 0.40 and 1.71 for predicting no change", "least_change_taken_as_resolved": "0.8 eV"}}, "failed": {"a barrier's change between two metals on one substrate": "an error of 0.44 eV, against a bar of 0.40 and 0.38 for predicting no change", "work of separation": "an error in a change of 1.04 J/m², against a bar of 0.45 and 0.54 for predicting no change"}}, "known_limit": "Against measurements of liquid metals on crystals with a gap, this method's works of separation did worse than predicting no change. They are those of ideal, clean faces, and can be many times the measured ones, above all on diamond, SiC and nitrides.", "warnings": ["HSE06 can miss a magnet's gap by over 1 eV. It makes those of iron(III)'s and chromium(III)'s oxides too wide, and those of manganese(II)'s compounds too narrow.", "Nothing tests how far the two crystals would react in time, or whether this interface could be grown. Other faces, endings or oxygen contents can give very different values."], "caution": "Some of these results are doubtful; see the notes after them.", "substrate": {"formula": "MnF2", "space_group": "P4_2/mnm", "lattice_lengths_A": [4.835, 4.835, 3.29], "face": "(100)", "cells_in_the_ending": 1, "outer_planes_before_relaxing": "F, Mn at 0.9 Å, F at 1.9 Å, F at 2.4 Å", "on_the_relaxed_bare_face": "each element's outermost atom lies at a depth of 0.0 Å for F and 0.9 Å for Mn", "space_group_note": "The group is that without the spins. The cell was relaxed in a magnetic order of lower symmetry.", "hse06_gap_eV": 4.82, "r2scan_rvv10_gap_without_spin_orbit_coupling_eV": 2.88, "spin_orbit_coupling_included": false, "bare_ionisation_energy_eV": 7.56, "bare_electron_affinity_eV": 2.74}, "film": {"formula": "La", "space_group": "P6_3/mmc", "lattice_lengths_A": [3.75, 3.75, 11.956], "face": "(0001)", "cells_in_the_ending": 1, "outer_planes_before_relaxing": "La, La at 3.0 Å", "note": "The lattice lengths are the unstrained crystal's, and the bare levels the strained film's.", "bare_work_function_eV": 3.34}, "fit": "5 cells of La(0001) on 4 of MnF₂(100), with [1-100] along [001], in 63.6 Å² and 116 atoms; the film is strained by +3.1% and +1.3% in the plane and −2.2% along its normal", "values": {"electron_barrier_eV": 1.18, "hole_barrier_eV": 3.63, "work_of_separation_J_per_m2": 1.07, "shortest_distance_across_A": 2.41, "interface_dipole_eV": -0.59}, "standard_errors": {}, "definitions": {"electron_barrier_eV": "The substrate's conduction edge less the Fermi level.", "hole_barrier_eV": "The Fermi level less the substrate's valence edge.", "work_of_separation_J_per_m2": "The energy to part the interface into two relaxed slabs, with the film still strained.", "shortest_distance_across_A": "The shortest distance between an atom of the substrate and one of the film.", "interface_dipole_eV": "How far joining raises the film's levels against the substrate's, from where a common vacuum level puts them."}, "search": ["the learned potential PET-MAD, with D3's dispersion, relaxed 32 placings, and has a work of separation of 1.76 J/m² for this one", "MnF₂ ends, before relaxing and in one cell of its face, in F, Mn at 0.9 Å, F at 1.9 Å, F at 2.4 Å", "La ends, before relaxing and in one cell of its face, in La, La at 3.0 Å", "the potential has no spin, and was given Zn in place of Mn", "in the search, magnetic MnF₂ kept its bulk's structure throughout"], "other_endings": [], "bonding": "shortest distance across 2.41 Å (La–F, the film's atom first); contacts within 1.17 times their covalent radii and 0.7 Å of both atoms' shortest: La–F 12.6 per nm² at 2.41–3.03 Å, La–Mn 1.6 per nm² at 3.21 Å", "magnetism": ["bulk MnF₂ is antiferromagnetic, with 4.6 µB on Mn, which came lowest from 7 collinear starts in VASP's r²SCAN before it was relaxed, by 15 meV for each magnetic atom; longer and non-collinear orders weren't tried, and the real crystal's may differ", "in our DFT code's spheres, which differ from VASP's, its magnetic atoms nearest the interface have 4.0 to 4.1 µB on Mn, against 4.1 µB on Mn at the bare face; inside the slab they have 4.2 µB on Mn", "MnF₂'s cells are counted as magnetic ones, and its slab's moments needn't cancel", "with spins started as in the bulk, the joined cell has −2.3 µB, and its parts 0.0"], "moments_of_the_structures_atoms_bohr_magnetons": [-0.07, -4.18, -0.02, 0.02, 4.2, 0.03, -0.03, -4.2, -0.03, 0.03, 4.2, 0.03, -0.03, -4.2, -0.03, 0.03, 4.2, 0.03, -0.03, -4.17, -0.04, 0.04, 4.07, 0.04, -0.07, -4.18, -0.02, 0.02, 4.2, 0.03, -0.03, -4.2, -0.03, 0.03, 4.2, 0.03, -0.03, -4.2, -0.03, 0.03, 4.2, 0.03, -0.03, -4.2, -0.03, 0.03, 4.06, 0.04, -0.07, -4.18, -0.02, 0.02, 4.2, 0.03, -0.03, -4.2, -0.03, 0.03, 4.2, 0.03, -0.03, -4.2, -0.03, 0.03, 4.19, 0.03, -0.03, -4.2, -0.03, 0.03, 4.06, 0.06, -0.07, -4.18, -0.02, 0.02, 4.2, 0.03, -0.03, -4.2, -0.03, 0.03, 4.2, 0.03, -0.03, -4.2, -0.03, 0.03, 4.2, 0.03, -0.03, -4.21, -0.03, 0.03, 4.04, 0.05, 0.08, 0.06, -0.03, -0.06, -0.04, 0.07, -0.01, -0.03, -0.08, 0.06, -0.04, -0.08, -0.22, 0.05, 0.03, -0.06, 0.1, 0.02, -0.02, -0.01], "structure": {"cell_A": [[-6.579, 0.0, 0.0], [-3.29, -9.671, 0.0], [0.0, 0.0, 43.2]], "symbols": "F Mn F F Mn F F Mn F F Mn F F Mn F F Mn F F Mn F F Mn F F Mn F F Mn F F Mn F F Mn F F Mn F F Mn F F Mn F F Mn F F Mn F F Mn F F Mn F F Mn F F Mn F F Mn F F Mn F F Mn F F Mn F F Mn F F Mn F F Mn F F Mn F F Mn F F Mn F F Mn F La La La La La La La La La La La La La La La La La La La La", "substrate_atoms": 96, "positions_from_the_learned_potential_A": [[-6.58, -3.37, 7.11], [-4.93, -2.42, 8.06], [-6.58, -1.47, 9.0], [-4.93, -3.89, 9.53], [-0.0, -0.0, 10.47], [-4.93, -0.95, 11.42], [-6.58, -3.37, 11.94], [-4.93, -2.42, 12.89], [-6.58, -1.47, 13.84], [-4.93, -3.89, 14.36], [-0.0, -0.0, 15.31], [-4.93, -0.95, 16.26], [-6.58, -3.37, 16.78], [-4.93, -2.42, 17.73], [-6.58, -1.47, 18.68], [-4.93, -3.89, 19.2], [0.0, 0.0, 20.14], [-4.93, -0.95, 21.09], [-6.58, -3.37, 21.61], [-4.93, -2.42, 22.56], [-6.58, -1.47, 23.51], [-4.93, -3.89, 24.03], [-6.58, -4.84, 24.98], [-4.93, -0.95, 25.93], [-3.29, -3.37, 7.11], [-1.64, -2.42, 8.06], [-3.29, -1.47, 9.0], [-1.64, -3.89, 9.53], [-3.29, -0.0, 10.47], [-1.64, -0.95, 11.42], [-3.29, -3.37, 11.94], [-1.64, -2.42, 12.89], [-3.29, -1.47, 13.84], [-1.64, -3.89, 14.36], [-3.29, -0.0, 15.31], [-1.64, -0.95, 16.26], [-3.29, -3.37, 16.78], [-1.64, -2.42, 17.73], [-3.29, -1.47, 18.68], [-1.64, -3.89, 19.2], [-3.29, 0.0, 20.14], [-1.64, -0.95, 21.09], [-3.29, -3.37, 21.61], [-1.64, -2.42, 22.56], [-3.29, -1.47, 23.51], [-1.64, -3.89, 24.03], [-3.29, -4.84, 24.98], [-1.64, -0.95, 25.93], [-6.58, -8.2, 7.11], [-4.93, -7.25, 8.06], [-6.58, -6.31, 9.0], [-4.93, -8.72, 9.53], [-6.58, -4.84, 10.47], [-4.93, -5.78, 11.42], [-6.58, -8.2, 11.94], [-4.93, -7.25, 12.89], [-6.58, -6.31, 13.84], [-4.93, -8.72, 14.36], [-6.58, -4.84, 15.31], [-4.93, -5.78, 16.26], [-6.58, -8.2, 16.78], [-4.93, -7.25, 17.73], [-6.58, -6.31, 18.68], [-4.93, -8.72, 19.2], [-6.58, -4.84, 20.14], [-4.93, -5.78, 21.09], [-6.58, -8.2, 21.61], [-4.93, -7.25, 22.56], [-6.58, -6.31, 23.51], [-4.93, -8.72, 24.03], [-3.29, 0.0, 24.98], [-4.93, -5.78, 25.93], [-3.29, -8.2, 7.11], [-8.22, -7.25, 8.06], [-3.29, -6.31, 9.0], [-8.22, -8.72, 9.53], [-3.29, -4.84, 10.47], [-8.22, -5.78, 11.42], [-3.29, -8.2, 11.94], [-8.22, -7.25, 12.89], [-3.29, -6.31, 13.84], [-8.22, -8.72, 14.36], [-3.29, -4.84, 15.31], [-8.22, -5.78, 16.26], [-3.29, -8.2, 16.78], [-8.22, -7.25, 17.73], [-3.29, -6.31, 18.68], [-8.22, -8.72, 19.2], [-3.29, -4.84, 20.14], [-8.22, -5.78, 21.09], [-3.29, -8.2, 21.61], [-8.22, -7.25, 22.56], [-3.29, -6.31, 23.51], [-8.22, -8.72, 24.03], [0.0, 0.0, 24.98], [-8.22, -5.78, 25.93], [-6.2, -3.93, 36.09], [-3.99, -3.94, 33.37], [-2.93, -5.96, 30.14], [-1.54, -3.14, 27.13], [-2.91, -5.87, 36.09], [-7.28, -5.87, 33.37], [-6.37, -7.97, 30.27], [-5.21, -4.97, 28.05], [-6.2, -0.06, 36.09], [-3.99, -0.07, 33.37], [-2.99, -2.17, 30.52], [-4.85, -8.72, 27.58], [-6.2, -7.8, 36.09], [-3.99, -7.81, 33.37], [-6.34, -0.17, 30.29], [-8.21, -7.96, 26.88], [-2.91, -2.0, 36.09], [-0.7, -2.0, 33.37], [-6.34, -4.05, 30.7], [-4.44, -1.95, 27.95]], "relaxed_positions_A": [[-6.58, -3.37, 7.11], [-4.93, -2.42, 8.06], [-6.58, -1.47, 9.0], [-4.93, -3.89, 9.53], [0.0, 0.0, 10.47], [-4.93, -0.95, 11.42], [-6.58, -3.37, 11.94], [-4.93, -2.42, 12.89], [-6.58, -1.47, 13.84], [-4.93, -3.89, 14.36], [0.0, 0.0, 15.31], [-4.93, -0.95, 16.26], [-6.58, -3.37, 16.78], [-4.93, -2.42, 17.73], [-6.58, -1.47, 18.68], [-4.93, -3.89, 19.2], [0.0, 0.0, 20.14], [-4.93, -0.98, 21.03], [-6.61, -3.41, 21.65], [-4.94, -2.39, 22.52], [-6.59, -1.37, 23.35], [-4.92, -3.94, 23.87], [-6.46, -4.81, 24.99], [-5.04, -1.23, 25.52], [-3.29, -3.37, 7.11], [-1.64, -2.42, 8.06], [-3.29, -1.47, 9.0], [-1.64, -3.89, 9.53], [-3.29, 0.0, 10.47], [-1.64, -0.95, 11.42], [-3.29, -3.37, 11.94], [-1.64, -2.42, 12.89], [-3.29, -1.47, 13.84], [-1.64, -3.89, 14.36], [-3.29, 0.0, 15.31], [-1.64, -0.95, 16.26], [-3.29, -3.37, 16.78], [-1.64, -2.42, 17.73], [-3.29, -1.47, 18.68], [-1.64, -3.89, 19.2], [-3.29, 0.0, 20.14], [-1.65, -0.97, 21.06], [-3.26, -3.38, 21.63], [-1.65, -2.4, 22.58], [-3.3, -1.42, 23.46], [-1.63, -3.7, 24.31], [-3.37, -4.78, 24.96], [-1.52, -1.24, 25.94], [-6.58, -8.2, 7.11], [-4.93, -7.25, 8.06], [-6.58, -6.31, 9.0], [-4.93, -8.72, 9.53], [-6.58, -4.84, 10.47], [-4.93, -5.78, 11.42], [-6.58, -8.2, 11.94], [-4.93, -7.25, 12.89], [-6.58, -6.31, 13.84], [-4.93, -8.72, 14.36], [-6.58, -4.84, 15.31], [-4.93, -5.78, 16.26], [-6.58, -8.2, 16.78], [-4.93, -7.25, 17.73], [-6.58, -6.31, 18.68], [-4.93, -8.72, 19.2], [-6.58, -4.84, 20.14], [-4.93, -5.83, 21.07], [-6.6, -8.25, 21.68], [-4.94, -7.24, 22.59], [-6.59, -6.23, 23.45], [-5.0, -8.78, 24.03], [-3.27, -0.11, 25.09], [-4.85, -6.11, 25.66], [-3.29, -8.2, 7.11], [-8.22, -7.25, 8.06], [-3.29, -6.31, 9.0], [-8.22, -8.72, 9.53], [-3.29, -4.84, 10.47], [-8.22, -5.78, 11.42], [-3.29, -8.2, 11.94], [-8.22, -7.25, 12.89], [-3.29, -6.31, 13.84], [-8.22, -8.72, 14.36], [-3.29, -4.84, 15.31], [-8.22, -5.78, 16.26], [-3.29, -8.2, 16.78], [-8.22, -7.25, 17.73], [-3.29, -6.31, 18.68], [-8.22, -8.72, 19.2], [-3.29, -4.84, 20.14], [-8.22, -5.83, 21.07], [-3.27, -8.27, 21.71], [-8.22, -7.25, 22.6], [-3.27, -6.23, 23.43], [-8.19, -8.46, 24.41], [-0.04, 0.06, 24.96], [-8.27, -5.78, 25.82], [-6.14, -3.91, 36.36], [-3.93, -3.92, 33.64], [-2.9, -6.08, 30.38], [-1.56, -3.39, 27.32], [-2.85, -5.85, 36.36], [-7.21, -5.85, 33.64], [-6.4, -8.06, 30.57], [-5.11, -5.43, 28.0], [-6.14, -0.05, 36.36], [-3.93, -0.05, 33.64], [-3.03, -2.33, 30.54], [-4.95, -9.3, 27.99], [-6.14, -7.78, 36.36], [-3.93, -7.79, 33.64], [-6.22, -0.31, 30.5], [-8.18, -7.74, 27.25], [-2.85, -1.98, 36.36], [-0.64, -1.99, 33.64], [-6.41, -4.18, 30.6], [-4.71, -2.07, 27.74]], "largest_force_eV_per_A": 0.337}, "notes_on_the_results": {"warnings": ["The joined cell has rearranged, moving an atom of La in La by 2.5 Å, and another search could end elsewhere.", "In the joined cell, through much of the slab of La, some distances between neighbours have changed by about 0.3 Å beyond any strain, so it may no longer have the structure that is named.", "Relaxation hadn't settled in the joined cell (0.34 eV/Å)."]}, "run_times": ["structure search with the learned potential PET-MAD and D3 (116 atoms): 209 s on 16 vCPUs (AMD EPYC).", "r²SCAN+rVV10 potentials and edges of a bulk crystal in our DFT code (6 atoms): 6 s on 16 vCPUs (AMD EPYC).", "HSE06 band edges of a bulk crystal in our DFT code (6 atoms): 20 s on 16 vCPUs (Intel Xeon).", "r²SCAN+rVV10 relaxation of a slab in our DFT code, 4 runs (96 to 116 atoms): 348 to 4,305 s each on 16 vCPUs (AMD EPYC).", "r²SCAN+rVV10 single point of a slab in our DFT code, 2 runs (96 to 116 atoms): 113 to 2,746 s each on 60 vCPUs (AMD EPYC, Intel Xeon).", "r²SCAN+rVV10 relaxation of a slab in our DFT code (20 atoms): 58 s on 16 vCPUs (AMD EPYC).", "r²SCAN+rVV10 single point of a slab in our DFT code (20 atoms): 39 s on 16 vCPUs (AMD EPYC)."]}